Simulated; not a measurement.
{"material": "R-3m CaCN₂(01-12) on R-3m Bi₂Te₂Se(0001)", "family": "junctions of semiconductors and insulators", "design": {"substrate": "Bi2Te2Se", "film": "CaCN2", "fit": 1}, "method": "One abrupt interface between two stoichiometric slabs in vacuum, at 0 K, with the film strained to the substrate. Indices are on the axes of each space group's standard setting. Each crystal was relaxed beforehand in r²SCAN+rVV10 in VASP. The learned potential PET-MAD ranked its faces and endings, and with D3 chose the arrangement, and but for magnetic metals and some other magnets set the film's thinning and inner displacements and each slab's far face, which DFT holds as they are. r²SCAN+rVV10 in our DFT code (PAW, 480 eV, dipole correction) relaxed up to 6 Å on each side of the interface, and the same atoms of each slab alone, for up to three pairs of endings. The values are those of the pair with the highest work of separation less the cost of its two cuts, which is the potential's less what the bare slabs gain in DFT. Band edges are those of the unstrained bulk crystals in HSE06, plus any spin–orbit shift, lined up by the atoms' potentials in each slab's middle, and followed to the interface along any field there. The spin–orbit shifts of Bi₂Te₂Se are HSE06's own, on that build. They're how far the whole zone's edges move, against the mean potential, when the coupling is turned on.", "check_against_measurements": {"summary": "The valence offsets were compared with published measurements on 103 pairs, whatever face was measured, and the conduction offsets on 40, many of them derived from measured gaps. They were 0.91 and 0.93 eV off (root mean square). Half of the valence offsets were within 0.38 eV, but 19 missed by over 1 eV, and the worst by 3.9 eV. Sorted afterwards, those with a face that is said to be made neutral by a partly filled plane, or with a warning of a field, did no better than predicting no change, and those with a gap of over 6 eV were about 1.2 eV off. The work and the dipole are unchecked. About a fifth of the library was added after this comparison: most of its magnets, ordered alloys and semimetals, every crystal of over 24 atoms, and those with Pr, Nd or a noble gas.", "properties": {"valence offset": {"bar": "missed, with a mean error in a change of 0.92 eV, against a bar of 0.35 and 1.76 for predicting no change", "least_change_taken_as_resolved": "0.95 eV"}, "conduction offset": {"bar": "missed, with a mean error in a change of 0.70 eV, against a bar of 0.35 and 1.42 for predicting no change", "least_change_taken_as_resolved": "0.95 eV"}}}, "known_limit": "Our DFT code often warns that a k-mesh, which is shifted off Γ, lacks the crystal's symmetry. For 107 bulk crystals with that warning, the HSE06 gaps were within 0.1 eV of VASP's. Its effect on the slabs is untested.", "warnings": ["Nothing tests how far the two crystals would react in time, or whether this interface could be grown. Other faces, endings or oxygen contents can give very different values."], "caution": "Some of these results are doubtful; see the notes after them.", "substrate": {"formula": "Bi2Te2Se", "space_group": "R-3m", "lattice_lengths_A": [4.306, 4.306, 30.945], "face": "(0001)", "cells_in_the_ending": 1, "outer_planes_before_relaxing": "Te, Bi at 1.8 Å", "on_the_relaxed_bare_face": "each element's outermost atom lies at a depth of 0.0 Å for Te, 1.8 Å for Bi and 3.6 Å for Se", "hse06_gap_eV": 0.24, "r2scan_rvv10_gap_without_spin_orbit_coupling_eV": 0.54, "spin_orbit_coupling_included": true, "bare_ionisation_energy_eV": 5.41, "bare_electron_affinity_eV": 5.17}, "film": {"formula": "CaCN2", "space_group": "R-3m", "lattice_lengths_A": [3.667, 3.667, 14.834], "face": "(01-12)", "cells_in_the_ending": 1, "outer_planes_before_relaxing": "N, CaC at 0.5 Å, N at 1.0 Å, N at 2.9 Å", "on_the_relaxed_bare_face": "each element's outermost atom lies at a depth of 0.0 Å for N, 0.3 Å for C and 0.4 Å for Ca", "note": "The lattice lengths are the unstrained crystal's, and the bare levels the strained film's.", "hse06_gap_eV": 4.85, "r2scan_rvv10_gap_without_spin_orbit_coupling_eV": 3.92, "spin_orbit_coupling_included": false, "bare_ionisation_energy_eV": 5.41, "bare_electron_affinity_eV": 0.56}, "fit": "4 cells of CaCN₂(01-12) on 5 of Bi₂Te₂Se(0001), with [2-1-10] along [10-10], in 80.3 Å² and 187 atoms; the film is strained by +1.7% and +0.1% in the plane and +0.6% along its normal", "values": {"valence_offset_eV": -0.18, "conduction_offset_eV": 4.44, "work_of_separation_J_per_m2": 0.31, "shortest_distance_across_A": 3.31, "interface_dipole_eV": -0.18, "alignment": "straddling (type I), with the lower conduction edge in Bi₂Te₂Se and the higher valence edge in Bi₂Te₂Se"}, "standard_errors": {}, "definitions": {"valence_offset_eV": "The film's valence edge less the substrate's.", "conduction_offset_eV": "The film's conduction edge less the substrate's.", "work_of_separation_J_per_m2": "The energy to part the interface into two relaxed slabs, with the film still strained.", "shortest_distance_across_A": "The shortest distance between an atom of the substrate and one of the film.", "interface_dipole_eV": "How far joining raises the film's levels against the substrate's, from where a common vacuum level puts them."}, "search": ["the learned potential PET-MAD, with D3's dispersion, relaxed 32 placings, and has a work of separation of 0.36 J/m² for this one", "Bi₂Te₂Se ends, before relaxing and in one cell of its face, in Te, Bi at 1.8 Å", "CaCN₂ ends, before relaxing and in one cell of its face, in N, CaC at 0.5 Å, N at 1.0 Å, N at 2.9 Å"], "other_endings": [], "bonding": "shortest distance across 3.31 Å (Ca–Te, the film's atom first); contacts within 1.17 times their covalent radii and 0.7 Å of both atoms' shortest: Ca–Te 3.7 per nm² at 3.31–3.48 Å", "structure": {"cell_A": [[0.0, 7.459, 0.0], [-10.766, -3.729, 0.0], [0.0, 0.0, 64.0]], "symbols": "Te Bi Se Bi Te Te Bi Se Bi Te Te Bi Se Bi Te Te Bi Se Bi Te Te Bi Se Bi Te Te Bi Se Bi Te Te Bi Se Bi Te Te Bi Se Bi Te Te Bi Se Bi Te Te Bi Se Bi Te Te Bi Se Bi Te Te Bi Se Bi Te Te Bi Se Bi Te Te Bi Se Bi Te Te Bi Se Bi Te N Ca C N N Ca C N N Ca C N N Ca C N N Ca C N N Ca C N N Ca C N N Ca C N N Ca C N N Ca C N N Ca C N N Ca C N N Ca C N N Ca C N N Ca C N N Ca C N N Ca C N N Ca C N N Ca C N N Ca C N N Ca C N N Ca C N N Ca C N N Ca C N N Ca C N N Ca C N N Ca C N N Ca C N", "substrate_atoms": 75, "positions_from_the_learned_potential_A": [[-8.6, 0.0, 7.59], [-6.45, 1.25, 9.34], [-8.61, 2.49, 11.19], [-4.31, 0.0, 13.03], [-6.46, 1.24, 14.79], [-8.61, 2.49, 17.89], [-4.31, 0.0, 19.65], [-6.46, 1.24, 21.5], [-8.61, 2.49, 23.34], [-6.46, 3.73, 25.1], [-6.46, 1.24, 28.21], [-8.61, 2.49, 29.96], [-8.62, -0.0, 31.76], [-6.48, 1.21, 33.63], [-8.61, 2.47, 35.4], [-4.3, 0.0, 7.59], [-2.15, 1.25, 9.34], [-4.3, 2.49, 11.19], [-0.0, 0.0, 13.03], [-2.15, 1.24, 14.79], [-4.31, 2.49, 17.89], [-0.0, 0.0, 19.65], [-2.15, 1.24, 21.5], [-4.31, 2.49, 23.34], [-2.15, 3.73, 25.1], [-2.15, 1.24, 28.21], [-4.31, 2.49, 29.96], [-4.32, -0.0, 31.78], [-2.17, 1.18, 33.63], [-4.33, 2.47, 35.36], [-6.45, 3.73, 7.59], [-4.3, 4.98, 9.34], [-6.45, -1.24, 11.19], [-2.15, 3.73, 13.03], [-4.31, 4.97, 14.79], [-6.46, -1.24, 17.89], [-2.15, 3.73, 19.65], [-4.31, 4.97, 21.5], [-6.46, -1.24, 23.34], [-4.31, -0.0, 25.1], [-4.31, 4.97, 28.21], [-6.46, -1.24, 29.96], [-6.45, 3.73, 31.81], [-4.31, 4.95, 33.67], [-6.46, -1.25, 35.42], [-10.76, -3.72, 7.59], [-8.61, -2.48, 9.34], [-10.76, -1.24, 11.19], [-6.46, 3.73, 13.03], [-8.61, -2.49, 14.79], [-10.77, -1.24, 17.89], [-6.46, 3.73, 19.65], [-8.61, -2.49, 21.5], [-0.0, 2.49, 23.34], [-8.61, -0.0, 25.1], [-8.61, -2.49, 28.21], [-0.0, 2.49, 29.96], [-10.76, -3.72, 31.81], [-8.61, -2.55, 33.66], [-0.03, 2.47, 35.34], [-2.14, 3.73, 7.59], [-10.76, 1.25, 9.34], [-2.15, 6.22, 11.19], [-8.61, 0.0, 13.03], [-0.0, 4.97, 14.79], [-2.15, 6.22, 17.89], [-8.61, 0.0, 19.65], [-0.0, 4.97, 21.5], [-2.15, 6.22, 23.34], [-0.0, 7.46, 25.1], [-10.77, 1.24, 28.21], [-2.15, 6.22, 29.96], [-2.16, 3.73, 31.8], [-0.01, 4.98, 33.63], [-2.13, 6.2, 35.43], [-3.5, 0.51, 56.41], [-2.05, 6.11, 56.0], [-4.67, 0.51, 56.07], [-0.47, 0.51, 55.7], [-2.23, 6.1, 53.6], [-0.67, 0.51, 53.19], [-3.37, 6.1, 53.14], [-4.5, 2.38, 52.68], [-1.04, 0.46, 50.76], [-4.84, -1.31, 50.24], [-2.15, 0.55, 50.24], [-3.26, 0.65, 49.72], [-5.17, -1.4, 47.82], [-3.59, 0.56, 47.3], [-0.89, 6.15, 47.3], [-2.0, 2.51, 46.78], [-3.92, 0.46, 44.88], [-2.33, 6.15, 44.37], [-5.03, 0.55, 44.37], [-0.75, 0.65, 43.85], [-2.67, 6.19, 41.92], [-1.11, 0.6, 41.41], [-3.81, -1.26, 41.46], [-4.94, 2.47, 41.01], [-1.3, 0.6, 38.92], [-5.15, -1.26, 38.58], [-2.49, 0.6, 38.56], [-3.66, 0.59, 38.23], [-8.89, 4.24, 56.41], [-7.43, 2.38, 56.0], [-10.05, -3.22, 56.07], [-5.85, 4.24, 55.7], [-7.61, 2.37, 53.6], [-6.06, 4.24, 53.19], [-8.75, 2.37, 53.14], [-9.89, -1.35, 52.68], [-6.42, 4.19, 50.76], [-10.22, 2.42, 50.24], [-7.53, 4.28, 50.24], [-8.64, 4.37, 49.72], [-10.55, 2.33, 47.82], [-8.97, 4.29, 47.3], [-6.28, 2.42, 47.3], [-7.39, -1.22, 46.78], [-9.3, 4.19, 44.88], [-7.72, 2.42, 44.37], [-10.41, -3.18, 44.37], [-6.14, 4.37, 43.85], [-8.06, 2.46, 41.92], [-6.49, 4.33, 41.42], [-9.19, 2.47, 41.46], [-10.33, -1.25, 41.02], [-6.68, 4.32, 38.92], [-10.52, 2.47, 38.57], [-7.87, 4.33, 38.58], [-9.04, -3.11, 38.24], [-3.5, 4.24, 56.41], [-2.05, 2.38, 56.0], [-4.67, 4.24, 56.07], [-0.47, 4.24, 55.7], [-2.23, 2.37, 53.6], [-0.67, 4.24, 53.19], [-3.37, 2.37, 53.14], [-4.5, -1.35, 52.68], [-1.04, 4.19, 50.76], [-4.84, 2.42, 50.24], [-2.15, 4.28, 50.24], [-3.26, 4.37, 49.72], [-5.17, 2.33, 47.82], [-3.59, 4.29, 47.3], [-0.89, 2.42, 47.3], [-2.0, 6.24, 46.78], [-3.92, 4.19, 44.88], [-2.33, 2.42, 44.37], [-5.03, 4.28, 44.37], [-0.75, 4.37, 43.85], [-2.67, 2.46, 41.92], [-1.11, 4.33, 41.41], [-3.81, 2.47, 41.47], [-4.94, -1.26, 41.0], [-1.3, 4.33, 38.92], [-5.12, 2.47, 38.6], [-2.49, 4.34, 38.57], [-3.66, 4.35, 38.24], [-8.89, 0.51, 56.41], [-7.43, -1.35, 56.0], [-10.05, 0.51, 56.07], [-5.85, 0.51, 55.7], [-7.61, -1.36, 53.6], [-6.06, 0.51, 53.19], [-8.75, -1.36, 53.14], [-9.89, 2.38, 52.68], [-6.42, 0.46, 50.76], [-10.22, -1.31, 50.24], [-7.53, 0.55, 50.24], [-8.64, 0.65, 49.72], [-10.55, -1.4, 47.82], [-8.97, 0.56, 47.3], [-6.28, -1.31, 47.3], [-7.39, 2.51, 46.78], [-9.3, 0.46, 44.88], [-7.72, -1.31, 44.37], [-10.41, 0.55, 44.37], [-6.14, 0.65, 43.85], [-8.05, -1.27, 41.93], [-6.5, 0.6, 41.41], [-9.19, -1.26, 41.47], [-10.32, 2.47, 40.99], [-6.69, 0.61, 38.92], [-10.51, -1.26, 38.61], [-7.87, 0.6, 38.57], [-9.04, 0.6, 38.22]], "relaxed_positions_A": [[-8.6, 0.0, 7.59], [-6.45, 1.25, 9.34], [-8.61, 2.49, 11.19], [-4.31, 0.0, 13.03], [-6.46, 1.24, 14.79], [-8.61, 2.49, 17.89], [-4.31, 0.0, 19.65], [-6.46, 1.24, 21.5], [-8.61, 2.49, 23.34], [-6.46, 3.73, 25.1], [-6.46, 1.24, 28.21], [-8.61, 2.49, 29.96], [-8.62, -0.01, 31.79], [-6.48, 1.22, 33.63], [-8.6, 2.47, 35.42], [-4.3, 0.0, 7.59], [-2.15, 1.25, 9.34], [-4.3, 2.49, 11.19], [0.0, 0.0, 13.03], [-2.15, 1.24, 14.79], [-4.31, 2.49, 17.89], [0.0, 0.0, 19.65], [-2.15, 1.24, 21.5], [-4.31, 2.49, 23.34], [-2.15, 3.73, 25.1], [-2.15, 1.24, 28.21], [-4.31, 2.49, 29.96], [-4.31, -0.01, 31.8], [-2.16, 1.18, 33.65], [-4.32, 2.46, 35.36], [-6.45, 3.73, 7.59], [-4.3, 4.98, 9.34], [-6.45, -1.24, 11.19], [-2.15, 3.73, 13.03], [-4.31, 4.97, 14.79], [-6.46, -1.24, 17.89], [-2.15, 3.73, 19.65], [-4.31, 4.97, 21.5], [-6.46, -1.24, 23.34], [-4.31, 0.0, 25.1], [-4.31, 4.97, 28.21], [-6.46, -1.24, 29.96], [-6.45, 3.73, 31.82], [-4.31, 4.96, 33.67], [-6.47, -1.25, 35.41], [-10.76, -3.72, 7.59], [-8.61, -2.48, 9.34], [-10.76, -1.24, 11.19], [-6.46, 3.73, 13.03], [-8.61, -2.49, 14.79], [-10.77, -1.24, 17.89], [-6.46, 3.73, 19.65], [-8.61, -2.49, 21.5], [0.0, 2.49, 23.34], [-8.61, 0.0, 25.1], [-8.61, -2.49, 28.21], [0.0, 2.49, 29.96], [-10.76, -3.73, 31.82], [-8.61, -2.55, 33.66], [-0.02, 2.47, 35.35], [-2.14, 3.73, 7.59], [-10.76, 1.25, 9.34], [-2.15, 6.22, 11.19], [-8.61, 0.0, 13.03], [0.0, 4.97, 14.79], [-2.15, 6.22, 17.89], [-8.61, 0.0, 19.65], [0.0, 4.97, 21.5], [-2.15, 6.22, 23.34], [0.0, 7.46, 25.1], [-10.77, 1.24, 28.21], [-2.15, 6.22, 29.96], [-2.16, 3.72, 31.81], [-0.0, 4.98, 33.65], [-2.14, 6.19, 35.44], [-3.54, 0.51, 56.38], [-2.08, 6.11, 55.96], [-4.7, 0.51, 56.04], [-0.5, 0.51, 55.66], [-2.26, 6.1, 53.56], [-0.7, 0.51, 53.16], [-3.4, 6.1, 53.1], [-4.53, 2.38, 52.65], [-1.07, 0.46, 50.72], [-4.87, -1.31, 50.2], [-2.18, 0.55, 50.2], [-3.29, 0.64, 49.69], [-5.2, -1.4, 47.79], [-3.62, 0.56, 47.27], [-0.93, 6.15, 47.27], [-2.04, 2.51, 46.75], [-3.95, 0.46, 44.85], [-2.37, 6.15, 44.33], [-5.06, 0.55, 44.33], [-0.79, 0.64, 43.81], [-2.67, 6.19, 41.9], [-1.13, 0.6, 41.41], [-3.82, -1.26, 41.46], [-4.96, 2.47, 41.03], [-1.29, 0.6, 38.92], [-5.12, -1.26, 38.61], [-2.48, 0.6, 38.59], [-3.65, 0.59, 38.26], [-8.92, 4.24, 56.38], [-7.46, 2.38, 55.96], [-10.09, -3.22, 56.04], [-5.89, 4.24, 55.66], [-7.64, 2.37, 53.56], [-6.09, 4.24, 53.16], [-8.78, 2.37, 53.1], [-9.92, -1.35, 52.65], [-6.45, 4.19, 50.72], [-10.25, 2.42, 50.2], [-7.56, 4.28, 50.2], [-8.67, 4.37, 49.69], [-10.58, 2.33, 47.79], [-9.0, 4.29, 47.27], [-6.31, 2.42, 47.27], [-7.42, -1.22, 46.75], [-9.33, 4.19, 44.85], [-7.75, 2.42, 44.33], [-10.44, -3.18, 44.33], [-6.17, 4.37, 43.81], [-8.06, 2.46, 41.9], [-6.51, 4.33, 41.41], [-9.2, 2.47, 41.45], [-10.35, -1.26, 41.04], [-6.67, 4.32, 38.93], [-10.5, 2.47, 38.61], [-7.86, 4.33, 38.6], [-9.04, -3.12, 38.29], [-3.54, 4.24, 56.38], [-2.08, 2.38, 55.96], [-4.7, 4.24, 56.04], [-0.5, 4.24, 55.66], [-2.26, 2.37, 53.56], [-0.7, 4.24, 53.16], [-3.4, 2.37, 53.1], [-4.53, -1.35, 52.65], [-1.07, 4.19, 50.72], [-4.87, 2.42, 50.2], [-2.18, 4.28, 50.2], [-3.29, 4.37, 49.69], [-5.2, 2.33, 47.79], [-3.62, 4.29, 47.27], [-0.93, 2.42, 47.27], [-2.04, 6.24, 46.75], [-3.95, 4.19, 44.85], [-2.37, 2.42, 44.33], [-5.06, 4.28, 44.33], [-0.79, 4.37, 43.81], [-2.67, 2.46, 41.9], [-1.13, 4.33, 41.41], [-3.82, 2.46, 41.47], [-4.96, -1.26, 41.01], [-1.28, 4.33, 38.93], [-5.11, 2.47, 38.64], [-2.47, 4.33, 38.6], [-3.65, 4.34, 38.28], [-8.92, 0.51, 56.38], [-7.46, -1.35, 55.96], [-10.09, 0.51, 56.04], [-5.89, 0.51, 55.66], [-7.64, -1.36, 53.56], [-6.09, 0.51, 53.16], [-8.78, -1.36, 53.1], [-9.92, 2.38, 52.65], [-6.45, 0.46, 50.72], [-10.25, -1.31, 50.2], [-7.56, 0.55, 50.2], [-8.67, 0.64, 49.69], [-10.58, -1.4, 47.79], [-9.0, 0.56, 47.27], [-6.31, -1.31, 47.27], [-7.42, 2.51, 46.75], [-9.33, 0.46, 44.85], [-7.75, -1.31, 44.33], [-10.44, 0.55, 44.33], [-6.17, 0.64, 43.81], [-8.05, -1.27, 41.9], [-6.51, 0.6, 41.41], [-9.2, -1.26, 41.47], [-10.34, 2.47, 41.0], [-6.67, 0.61, 38.93], [-10.49, -1.26, 38.65], [-7.86, 0.6, 38.59], [-9.04, 0.6, 38.26]], "largest_force_eV_per_A": 0.049}, "notes_on_the_results": {"warnings": ["Spin–orbit coupling may close or invert Bi₂Te₂Se's gap, so its edges may be out by a few tenths of an eV.", "The comparison with measurements had no search of the whole zone, and took every spin–orbit shift from r²SCAN, so it doesn't test how the edges of Bi₂Te₂Se are found here."]}, "run_times": ["structure search with the learned potential PET-MAD and D3 (187 atoms): 444 s on 16 vCPUs (AMD EPYC).", "r²SCAN+rVV10 potentials and edges of a bulk crystal in our DFT code, 2 runs (4 to 5 atoms): 5 to 8 s each on 16 vCPUs (AMD EPYC).", "HSE06 band edges of a bulk crystal in our DFT code, 2 runs (4 to 5 atoms): 8 to 10 s each on 16 vCPUs (AMD EPYC, Intel Xeon).", "r²SCAN+rVV10 relaxation of a slab in our DFT code, 3 runs (75 to 187 atoms): 44 to 379 s each on 16 vCPUs (AMD EPYC).", "r²SCAN+rVV10 single point of a slab in our DFT code, 3 runs (75 to 187 atoms): 54 to 365 s each on 16 vCPUs (AMD EPYC).", "HSE06 band edges of Bi₂Te₂Se, at listed points and over the zone, in our DFT code (5 atoms): 17 s on 16 vCPUs (Intel Xeon).", "HSE06 band edges of Bi₂Te₂Se over the zone, without and with spin–orbit coupling, each started from r²SCAN, in our DFT code (5 atoms): 172 s on 16 vCPUs (Intel Xeon).", "HSE06 band edges of CaCN₂, at listed points and over the zone, in our DFT code (4 atoms): 11 s on 16 vCPUs (Intel Xeon)."]}